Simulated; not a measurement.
{"series": "Diffusion of H as an interstitial along grain boundaries of NiSi (MnP type)", "what_changes": "the boundary", "about": "These values are gathered from the members' own records, and the series may have further members that aren't given here. A pair of members is compared in the methods that have both. The methods disagree on it if two put it in opposite orders, each by more than any stated margin, and it's otherwise too close to tell if one is within that margin. Signs are counted likewise. A percentage is null where the mean size is within the margin. Agreement between methods doesn't show that they're right.", "quantities": [{"quantity": "migration barrier in the easiest direction, in eV", "methods_and_checks": ["r²SCAN forms and saddles in the DFT code, from a learned potential's search, with the other methods as single points on those structures, scaled to their own lattices. They're at 0 K, with one defect in a small periodic cell. Each migration barrier counts from the lowest state in its own cell, so a boundary that binds the mover can have a higher one than the crystal and still carry more. A migration barrier leaves out the cost of forming the defect. Antisites weren't sought beside a guest, while one of the host's own defects stands for any small group that was found with that atom less or more. Too few measurements could be compared to pass or fail our migration barriers in conducting compounds. The mean error of r²SCAN was 1.56 eV for 3 loosely measured activation energies of guests in films of TiN (205% of their size, with all of ours too high). Such measurements disagree widely, and a film may have open gaps between its grains."], "members": [{"member": "(011) twin boundary", "r²SCAN": 0.46, "PBEsol": 0.54, "RPBE": 0.42}, {"member": "(101) twin boundary", "note": "For H as an interstitial, at the boundary: its lowest form also has Si of the clean cell over 0.7 Å from any site, as when the guest pushes an atom aside or takes its place.", "r²SCAN": 0.75, "PBEsol": 0.87, "RPBE": 0.69}, {"member": "(110) twin boundary", "r²SCAN": 0.31, "PBEsol": 0.29, "RPBE": 0.26}, {"member": "(111) twin boundary", "r²SCAN": 0.95, "PBEsol": 0.9, "RPBE": 0.82}], "agreement": {"margin": 0.05, "all methods": {"on_each_member's_sign": {"agree": 4, "disagree": 0}, "on_each_pair's_order": {"agree": 5, "disagree": 0, "too_close_to_tell": 1}}, "PBEsol against r²SCAN": {"on_each_member's_sign": {"agree": 4, "disagree": 0}, "on_each_pair's_order": {"agree": 5, "disagree": 0, "too_close_to_tell": 1}, "mean_difference": 0.0325, "mean_absolute_difference_as_percent_of_the_mean_size": 10.9, "mean_absolute_difference_in_changes_between_members_as_percent_of_their_mean_size": 27.6}, "RPBE against r²SCAN": {"on_each_member's_sign": {"agree": 4, "disagree": 0}, "on_each_pair's_order": {"agree": 6, "disagree": 0}, "mean_difference": -0.07, "mean_absolute_difference_as_percent_of_the_mean_size": 11.3, "mean_absolute_difference_in_changes_between_members_as_percent_of_their_mean_size": 12.7}}}, {"quantity": "segregation energy of the lowest state, in eV (negative where it's bound)", "methods_and_checks": ["r²SCAN forms and saddles in the DFT code, from a learned potential's search, with the other methods as single points on those structures, scaled to their own lattices. They're at 0 K, with one defect in a small periodic cell. Each migration barrier counts from the lowest state in its own cell, so a boundary that binds the mover can have a higher one than the crystal and still carry more. A migration barrier leaves out the cost of forming the defect. Antisites weren't sought beside a guest, while one of the host's own defects stands for any small group that was found with that atom less or more. Too few measurements could be compared to pass or fail our migration barriers in conducting compounds. The mean error of r²SCAN was 1.56 eV for 3 loosely measured activation energies of guests in films of TiN (205% of their size, with all of ours too high). Such measurements disagree widely, and a film may have open gaps between its grains."], "members": [{"member": "(011) twin boundary", "r²SCAN": -0.12, "PBEsol": -0.11, "RPBE": -0.11}, {"member": "(101) twin boundary", "note": "For H as an interstitial, at the boundary: its lowest form also has Si of the clean cell over 0.7 Å from any site, as when the guest pushes an atom aside or takes its place.", "r²SCAN": -0.78, "PBEsol": -0.75, "RPBE": -0.68}, {"member": "(110) twin boundary", "r²SCAN": -0.06, "PBEsol": -0.05, "RPBE": -0.08}, {"member": "(111) twin boundary", "r²SCAN": -0.81, "PBEsol": -0.78, "RPBE": -0.71}], "agreement": {"margin": 0.05, "all methods": {"on_each_member's_sign": {"agree": 3, "disagree": 0, "too_close_to_tell": 1}, "on_each_pair's_order": {"agree": 4, "disagree": 0, "too_close_to_tell": 2}}, "PBEsol against r²SCAN": {"on_each_member's_sign": {"agree": 3, "disagree": 0, "too_close_to_tell": 1}, "on_each_pair's_order": {"agree": 5, "disagree": 0, "too_close_to_tell": 1}, "mean_difference": 0.02, "mean_absolute_difference_as_percent_of_the_mean_size": 4.5, "mean_absolute_difference_in_changes_between_members_as_percent_of_their_mean_size": 2.7}, "RPBE against r²SCAN": {"on_each_member's_sign": {"agree": 4, "disagree": 0}, "on_each_pair's_order": {"agree": 4, "disagree": 0, "too_close_to_tell": 2}, "mean_difference": 0.0475, "mean_absolute_difference_as_percent_of_the_mean_size": 13.0, "mean_absolute_difference_in_changes_between_members_as_percent_of_their_mean_size": 15.5}}}, {"quantity": "migration barrier in the easiest direction less the perfect crystal's, in eV", "methods_and_checks": ["r²SCAN forms and saddles in the DFT code, from a learned potential's search, with the other methods as single points on those structures, scaled to their own lattices. They're at 0 K, with one defect in a small periodic cell. Each migration barrier counts from the lowest state in its own cell, so a boundary that binds the mover can have a higher one than the crystal and still carry more. A migration barrier leaves out the cost of forming the defect. Antisites weren't sought beside a guest, while one of the host's own defects stands for any small group that was found with that atom less or more. Too few measurements could be compared to pass or fail our migration barriers in conducting compounds. The mean error of r²SCAN was 1.56 eV for 3 loosely measured activation energies of guests in films of TiN (205% of their size, with all of ours too high). Such measurements disagree widely, and a film may have open gaps between its grains."], "members": [{"member": "(011) twin boundary", "r²SCAN": 0.19, "PBEsol": 0.21, "RPBE": 0.16}, {"member": "(101) twin boundary", "note": "For H as an interstitial, at the boundary: its lowest form also has Si of the clean cell over 0.7 Å from any site, as when the guest pushes an atom aside or takes its place.", "r²SCAN": 0.48, "PBEsol": 0.54, "RPBE": 0.43}, {"member": "(110) twin boundary", "r²SCAN": 0.04, "PBEsol": -0.04, "RPBE": 0.0}, {"member": "(111) twin boundary", "r²SCAN": 0.68, "PBEsol": 0.57, "RPBE": 0.56}], "agreement": {"margin": 0.05, "all methods": {"on_each_member's_sign": {"agree": 3, "disagree": 0, "too_close_to_tell": 1}, "on_each_pair's_order": {"agree": 5, "disagree": 0, "too_close_to_tell": 1}}, "PBEsol against r²SCAN": {"on_each_member's_sign": {"agree": 3, "disagree": 0, "too_close_to_tell": 1}, "on_each_pair's_order": {"agree": 5, "disagree": 0, "too_close_to_tell": 1}, "mean_difference": -0.0275, "mean_absolute_difference_as_percent_of_the_mean_size": 19.4, "mean_absolute_difference_in_changes_between_members_as_percent_of_their_mean_size": 27.6}, "RPBE against r²SCAN": {"on_each_member's_sign": {"agree": 3, "disagree": 0, "too_close_to_tell": 1}, "on_each_pair's_order": {"agree": 6, "disagree": 0}, "mean_difference": -0.06, "mean_absolute_difference_as_percent_of_the_mean_size": 17.3, "mean_absolute_difference_in_changes_between_members_as_percent_of_their_mean_size": 12.7}}}, {"quantity": "activation energy of that mover's dilute flux in the easiest direction less the perfect crystal's, in eV (with the segregation energy counted)", "methods_and_checks": ["r²SCAN forms and saddles in the DFT code, from a learned potential's search, with the other methods as single points on those structures, scaled to their own lattices. They're at 0 K, with one defect in a small periodic cell. Each migration barrier counts from the lowest state in its own cell, so a boundary that binds the mover can have a higher one than the crystal and still carry more. A migration barrier leaves out the cost of forming the defect. Antisites weren't sought beside a guest, while one of the host's own defects stands for any small group that was found with that atom less or more. Too few measurements could be compared to pass or fail our migration barriers in conducting compounds. The mean error of r²SCAN was 1.56 eV for 3 loosely measured activation energies of guests in films of TiN (205% of their size, with all of ours too high). Such measurements disagree widely, and a film may have open gaps between its grains."], "members": [{"member": "(011) twin boundary", "r²SCAN": 0.07, "PBEsol": 0.09, "RPBE": 0.05}, {"member": "(101) twin boundary", "note": "For H as an interstitial, at the boundary: its lowest form also has Si of the clean cell over 0.7 Å from any site, as when the guest pushes an atom aside or takes its place.", "r²SCAN": -0.3, "PBEsol": -0.21, "RPBE": -0.25}, {"member": "(110) twin boundary", "r²SCAN": -0.03, "PBEsol": -0.09, "RPBE": -0.08}, {"member": "(111) twin boundary", "r²SCAN": -0.13, "PBEsol": -0.21, "RPBE": -0.15}], "agreement": {"margin": 0.05, "all methods": {"on_each_member's_sign": {"agree": 2, "disagree": 0, "too_close_to_tell": 2}, "on_each_pair's_order": {"agree": 5, "disagree": 0, "too_close_to_tell": 1}}, "PBEsol against r²SCAN": {"on_each_member's_sign": {"agree": 3, "disagree": 0, "too_close_to_tell": 1}, "on_each_pair's_order": {"agree": 5, "disagree": 0, "too_close_to_tell": 1}, "mean_difference": -0.0075, "mean_absolute_difference_as_percent_of_the_mean_size": 47.2, "mean_absolute_difference_in_changes_between_members_as_percent_of_their_mean_size": 48.8}, "RPBE against r²SCAN": {"on_each_member's_sign": {"agree": 2, "disagree": 0, "too_close_to_tell": 2}, "on_each_pair's_order": {"agree": 6, "disagree": 0}, "mean_difference": -0.01, "mean_absolute_difference_as_percent_of_the_mean_size": 26.4, "mean_absolute_difference_in_changes_between_members_as_percent_of_their_mean_size": 24.8}}}]}